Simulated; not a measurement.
{"series": "Substitutional Ga at the 1/2⟨111⟩ screw dislocation in bcc elements", "what_changes": "the host", "about": "These values are gathered from the members' own records, and the series may have further members that aren't given here. A pair of members is compared in the methods that have both. The methods disagree on it if two put it in opposite orders, each by more than any stated margin, and it's otherwise too close to tell if one is within that margin. Signs are counted likewise. A percentage is null where the mean size is within the margin. Agreement between methods doesn't show that they're right.", "quantities": [{"quantity": "the binding energy at the best place found, in eV (positive for attraction)", "methods_and_checks": ["Plane-wave PAW DFT, on periodic arrays of dislocations 1 to 4 nm apart. PBEsol relaxed the structures, or RPBE those of Fe, Co and Ni, and the other methods are single points. This kind of calculation narrowly missed its check against measurements. r²SCAN gave 9 of 13 bindings within a factor of 1.5 (median error 18%), while H in Al, N in Fe, O in Ta and Ag in Al were 36 to 70% too weak. Differences between like cases had 13 of 16 signs right, but a median error of 53%, where 50% was allowed. That covers only the hosts Al, Fe, Ni, Cu, Ag, Ta and W."], "members": [{"member": "Nb", "PBEsol": 0.1, "r²SCAN": 0.12, "RPBE": 0.13}, {"member": "Mo", "PBEsol": 0.53, "r²SCAN": 0.57, "RPBE": 0.54}, {"member": "Ta", "PBEsol": 0.32, "r²SCAN": 0.35, "RPBE": 0.33}, {"member": "W", "PBEsol": 0.73, "r²SCAN": 0.78, "RPBE": 0.72}], "agreement": {"margin": 0.03, "all methods": {"on_each_member's_sign": {"agree": 4, "disagree": 0}, "on_each_pair's_order": {"agree": 6, "disagree": 0}}, "r²SCAN against PBEsol": {"on_each_member's_sign": {"agree": 4, "disagree": 0}, "on_each_pair's_order": {"agree": 6, "disagree": 0}, "mean_difference": 0.035, "mean_absolute_difference_as_percent_of_the_mean_size": 8.3, "mean_absolute_difference_in_changes_between_members_as_percent_of_their_mean_size": 4.8}, "RPBE against PBEsol": {"on_each_member's_sign": {"agree": 4, "disagree": 0}, "on_each_pair's_order": {"agree": 6, "disagree": 0}, "mean_difference": 0.01, "mean_absolute_difference_as_percent_of_the_mean_size": 3.6, "mean_absolute_difference_in_changes_between_members_as_percent_of_their_mean_size": 5.7}}}]}